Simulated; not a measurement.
{"formula": "Ca3Gd4O9", "space_group": "R3", "property": "surface energy and band edges", "of": {"face": "(1 0 -1 1)", "terminations": ["half a plane of O, with Gd at 0.48 Å, O at 0.93 Å and Ca at 1.11 Å beneath it as cut", "half a plane of O, with Gd at 0.17 Å beneath it as cut"]}, "method": {"name": "r²SCAN on a slab", "program": "dft"}, "notes": ["The cut leaves half of one plane on each side, and a face that ends in a whole plane can have very different values.", "The cut breaks 10.9 Gd–O (2.21 to 2.66 Å) and 7.9 Ca–O (2.27 to 2.75 Å) bonds per nm², for the two new faces together.", "The slab's two sides differ, so its energy and stress are their means, and any pair of numbers is in the order of the terminations.", "The slab is bare and stoichiometric. A learned potential (PET-OMat, with Tb for Gd) chose its cut and starting positions, from which r²SCAN relaxed it, with its middle held.", "The remaining notes are on the crystal's structure and ground state.", "The gap in r²SCAN is typically 20 to 30% too narrow, by our tests.", "r²SCAN can choose the wrong magnetic order, or give one to a crystal that really has none."], "caution": "The crystal's structure or ground state is in some doubt; see the notes after the results.", "structure": {"cell": {"a": 5.839, "c": 25.449}, "sites": [["Ca", "3a", 0, 0, 0], ["Ca", "3a", 0, 0, 0.1812], ["Ca", "3a", 0, 0, 0.5652], ["Gd", "3a", 0, 0, 0.3083], ["Gd", "3a", 0, 0, 0.4352], ["Gd", "3a", 0, 0, 0.7425], ["Gd", "3a", 0, 0, 0.8732], ["O", "9b", 0.023, 0.6506, 0.0372], ["O", "9b", 0.0411, 0.3372, 0.9236], ["O", "9b", 0.0436, 0.7079, 0.485]], "relaxed_in": "r²SCAN", "starting_structure": "a guess, made by putting other elements into a known structure and scaling its cell", "slab": {"atoms": 160, "thickness_A": 24.8, "surface_cell": {"a": 5.84, "b": 17.3, "gamma": 90.0}}}, "values": {"mean_surface_energy_J_per_m2": null, "ionisation_energy_eV": null, "electron_affinity_eV": null}, "ground_state": {"method": "r²SCAN", "program": "dft", "energy_above_hull_meV_per_atom": 143, "magnetic_order": "antiferromagnetic", "kind_of_order_is_decided_in_this_method": false}, "notes_on_the_results": {"notes": ["The slab, or the cell that it's set against, may not have kept the crystal's state of spins and orbitals, since the slab has under a quarter of that cell's gap. More than 3.5 Å below the face, neighbouring atoms move 1.4 Å against each other as the slab relaxes, so it may no longer be a piece of this crystal. So its figures are unreliable, and none is given as a value.", "The remaining notes are on the crystal's structure and ground state.", "The crystal's relaxation moved far from the starting structure.", "The magnetic order is undecided, since the lowest states are too close to rank with confidence.", "The gap depends on the order: in r²SCAN and on the same k-points, another state, with a net moment of 14.0 μB per formula unit, has a gap that is 0.17 eV narrower."], "on_the_method": {"known_error": "None applies, since it gives no value."}}, "run_times": {"this_property": ["The learned potential PET-OMat, first guess at the structure, which DFT may not use (32 atoms): 10 s on 4 vCPUs (AMD EPYC).", "The learned potential PET-OMat, screening and relaxations of candidate slabs, 7 runs: from 10 s (at most 96 atoms) to 6.1 min (at most 200 atoms, 8 faces) on 16 vCPUs, summing to 20 min.", "r²SCAN single point, 28 runs (spin-polarised): from 21 s (32 atoms, 32 k-points) to 26 min (160 atoms, 8 k-points, cell with vacuum) on 16 vCPUs, summing to 2.6 h.", "r²SCAN single point, 8 runs (spin-polarised, cell with vacuum): from 16 min to 51 min (both of those: 160 atoms, 30 k-points) on 32 vCPUs, summing to 3.6 h.", "r²SCAN relaxation in a fixed cell, 5 runs (3 k-points, spin-polarised, cell with vacuum): from 92 s (96 atoms, 6 steps) to 8.9 min (160 atoms, 11 steps) on 16 vCPUs, summing to 27 min.", "r²SCAN relaxation in a fixed cell, 2 runs (spin-polarised, cell with vacuum): 6.7 min (192 atoms, 3 k-points, 7 steps) and 23 min (160 atoms, 14 k-points, 6 steps) on 32 vCPUs (AMD EPYC).", "r²SCAN single point with band energies, 2 runs (spin-polarised, cell with vacuum): 14 min (160 atoms, 10 k-points, bands at 22 k-points) and 45 min (192 atoms, 5 k-points, bands at 14 k-points) on 16 vCPUs.", "r²SCAN single point with band energies (160 atoms, 30 k-points, bands at 14 k-points, spin-polarised, cell with vacuum): 22 min on 32 vCPUs (AMD EPYC).", "r²SCAN single point with band energies (32 atoms, 16 k-points, bands at 1 k-point, spin-polarised): 35 s on 4 vCPUs (Intel Xeon).", "HSE06 single point with band energies (32 atoms, 16 k-points, bands at 1 k-point, spin-polarised): 1.9 min on 16 vCPUs (AMD EPYC).", "HSE06 single point (96 atoms, 4 k-points, spin-polarised, cell with vacuum): 6.9 min on 32 vCPUs (AMD EPYC).", "Together these used 219 vCPU-hours.", "These runs were for 9 cuts of its faces together."]}}